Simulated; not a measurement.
{"formula": "Ce2PtP2O", "space_group": "C2/m", "property": "plasma frequency and Fermi velocity", "method": {"name": "r²SCAN", "program": "The DFT code and BoltzTraP2 26.3.1", "known_error": "In our tests on 28 metals, its plasma frequencies missed the measured ones by 13% in the median and were mostly too high, most of all in the magnets Fe and FeSn, at 1.7 and 2.6 times the measured."}, "notes": ["BoltzTraP2 interpolated the bands from 1912 irreducible k-points. The sums over the Fermi surface are at 300 K, without spin–orbit coupling, averaged over magnetic domains. The plasma frequency is Drude's, unscreened. All electrons are taken to have one mean free path λ, which isn't calculated. Correlations that make electrons heavier are left out.", "These are the figures of the magnetic order that is given, and can change much with that order.", "Where Ce's 4f states lie at the Fermi level, their correlation can make the real velocity and plasma frequency far lower.", "The remaining notes are on the crystal's structure and ground state.", "r²SCAN leaves the 4f electron of trivalent Ce at the Fermi level, which can make an insulator a metal. A partly filled 4f shell has several states in r²SCAN, and a calculation can end in one that is up to 0.1 eV per atom above the lowest.", "r²SCAN can give a metal moments that are too large, or that the real one lacks, and can choose the wrong order."], "structure": {"cell": {"a": 14.991, "b": 4.112, "c": 9.847, "beta": 129.62}, "sites": [["Ce", "4i", 0.1301, 0, 0.4532], ["Ce", "4i", 0.1734, 0, 0.1085], ["Pt", "4i", 0.4182, 0, 0.2051], ["P", "4i", 0.1426, 0, 0.7667], ["P", "4i", 0.4569, 0, 0.8596], ["O", "4i", 0.2708, 0, 0.4155]], "relaxed_in": "r²SCAN", "starting_structure": "a guess, made by putting other elements into another crystal's structure, and relaxing or resizing it with learned potentials"}, "values": {"plasma_frequency_eV": 1.04, "rms_fermi_velocity_1e5_m_per_s": 0.92, "resistivity_times_mean_free_path_1e-16_ohm_m2": 53.1, "lowest_plasma_frequency_eV": 0.54, "highest_plasma_frequency_eV": 1.22, "resistivity_times_mean_free_path_along_best_axis_1e-16_ohm_m2": 38.3, "resistivity_times_mean_free_path_along_worst_axis_1e-16_ohm_m2": 116}, "ground_state": {"method": "r²SCAN", "program": "dft", "energy_above_hull_meV_per_atom": 11, "magnetic_order": "antiferromagnetic"}, "notes_on_the_results": {"notes": ["The plasma frequency is 1.22 eV at 2° from a, 1.21 along b and 0.54 at 2° from the normal to the ab plane, with a root mean square of 1.04. On their own k-mesh, these sums have 0.95 states per eV and atom at the Fermi level.", "The resistivity times λ is 38.3 × 10⁻¹⁶ Ω m² along a, 46.1 along b and 116 normal to the ab plane, with a harmonic mean of 53.1."]}, "run_times": {"this_property": ["r²SCAN single point with band energies, 12 runs (24 atoms, 240 k-points, spin-polarised): from 3.1 min (bands at 325 k-points) to 7.7 min (bands at 320 k-points) on 16 vCPUs (Intel Xeon), summing to 55 min.", "BoltzTraP2, band interpolation and Boltzmann transport, 4 runs (24 atoms): from 3 s (20 bands, 88 irreducible k-points) to 26 s (22 bands, 1,912 irreducible k-points) on 4 vCPUs (Intel Xeon), summing to 39 s.", "Together these used 15 vCPU-hours."]}}